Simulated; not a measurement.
{"property": "segregation of a dopant, solute or vacancy to a planar fault", "host": "BP", "host_structure": "zinc-blende", "fault": "coherent twin boundary on (1 1 1)", "guest": "C on a site of B, at a charge of +1", "series": ["Guests on sites of B at the coherent twin boundary on (1 1 1) in zinc-blende BP"], "definition": "A segregation energy is that of the cell with the guest at a site, less that with it at the reference, 8.8 Å from the fault's middle. A negative one means that the fault binds the guest. The twin is a rotated one, which keeps the crystal's polarity. The cell has a uniform background of opposite charge, and no free carriers. The record is for this charge alone, which needn't be the stable one. The fault is polar: in r²SCAN an electron's potential energy steps by −0.045 eV across it, as the height rises towards the cation face. So a positive guest lies 0.045 eV higher anywhere above the fault, until free carriers screen the step. Its energies are shifted to count from the crystal on the other side, with the repeated cell's own field taken out. Every method takes r²SCAN's step, so they agree more than they otherwise would. ", "method": "r²SCAN in VASP 6.6.1, with plane waves and PAW, in a fixed periodic cell of 336 sites, in which the faults lie 18 Å apart and the guest 11.1 Å from its images. The learned potential PET-MAD, which knows no charge, relaxed 24 starts, with the guest or its neighbours pushed off each site. r²SCAN relaxed every atom, from each ideal site, shaken and without symmetry. It took the PAW files P, B and C, and our own optimiser moved the atoms. Any Bader charges are critic2's, on VASP's grid, and any moments are within the PAW spheres. The plane waves had a cutoff of 500 eV, with Gaussian smearing of 0.01 eV, and energies are taken to zero width. The k-mesh was 2×2×1, shifted off Γ. Each final structure was run with and without spin, unless it had closed shells and a gap of over 0.4 eV, and the lower state kept. HSE06 and PBEsol repeated the main sites as single points on r²SCAN's structures, at 500 and 500 eV. The structures were scaled by 0.998 for PBEsol, which brings the pure host to that functional's own volume. HSE06 began from r²SCAN's spin, at the one k-point (¼, ¼, ¼) and with a coarser grid for the orbitals, and its energies add r²SCAN's change from those to its own mesh and grid. There is no spin–orbit coupling, and no vibration or temperature. Neighbours are listed out to 2.39 Å, or to 1.22 times the nearest one's distance if that is more. The clean fault's and the perfect crystal's values are from smaller cells, with their own meshes and cutoffs. VASP's warning BRMIX is harmless where it comes from starting a charged cell with neutral atoms' densities.", "known_errors": "No segregation energy has been checked against a measurement. Wider or longer cells moved ten guests' energies by 0.003 eV (3%) on average, and at most by 0.019. A search with about three times the starts, and harder shakes, changed one of 32 cases drawn at random by over 0.01 eV: an interstitial H, by 0.08. None of those guests had a lone pair. Any checks and tests that are quoted were made in another program, our DFT code, on like cells. On 33 cases in semiconductors, the two programs' segregation energies differed on average by 0.005 eV (2%) in r²SCAN and 0.004 (2%) in HSE06, and at most by 0.04 of 1.5 eV.", "segregation_energy_on_the_site_nearest_the_fault's_middle_eV": {"r2SCAN": 0.043, "HSE06": 0.045, "PBEsol": 0.041}, "agreement": "The methods agree on the sign. They span 0.004, or 9% of their mean size.", "lowest_site_near_the_fault": {"height_ang": -3.61, "segregation_energy_eV": {"r2SCAN": 0.014, "HSE06": 0.012, "PBEsol": 0.014}}, "sites": [{"height_ang": -0.99, "segregation_energy_eV": {"r2SCAN": 0.043, "HSE06": 0.045, "PBEsol": 0.041}, "r2SCAN": {"without_the_guest": {"stacking": "hexagonal", "neighbours_ang": "3 P at 1.963, 1 P at 1.986"}, "neighbours_ang": "3 P at 1.927, 1 P at 1.953", "move_off_the_site_ang": 0.0, "bader_charge_e": -1.3, "gap_on_a_mesh_that_misses_the_band_edges_eV": 1.25}}, {"height_ang": 1.65, "segregation_energy_eV": {"r2SCAN": 0.078, "HSE06": 0.078, "PBEsol": 0.082}, "r2SCAN": {"without_the_guest": {"stacking": "cubic", "neighbours_ang": "4 P at 1.963"}, "neighbours_ang": "4 P at 1.926", "move_off_the_site_ang": 0.0, "bader_charge_e": -1.4, "gap_on_a_mesh_that_misses_the_band_edges_eV": 1.18}}, {"height_ang": -3.61, "segregation_energy_eV": {"r2SCAN": 0.014, "HSE06": 0.012, "PBEsol": 0.014}, "r2SCAN": {"without_the_guest": {"stacking": "cubic", "neighbours_ang": "4 P at 1.962"}, "neighbours_ang": "4 P at 1.928", "move_off_the_site_ang": 0.01, "bader_charge_e": -1.4, "gap_on_a_mesh_that_misses_the_band_edges_eV": 1.23}}, {"height_ang": 4.26, "segregation_energy_eV": {"r2SCAN": 0.042}, "r2SCAN": {"without_the_guest": {"stacking": "cubic", "neighbours_ang": "4 P at 1.962"}, "neighbours_ang": "4 P at 1.928", "move_off_the_site_ang": 0.0, "bader_charge_e": -1.4, "gap_on_a_mesh_that_misses_the_band_edges_eV": 1.21}}, {"height_ang": 6.88, "segregation_energy_eV": {"r2SCAN": 0.045}, "r2SCAN": {"without_the_guest": {"stacking": "cubic", "neighbours_ang": "4 P at 1.962"}, "neighbours_ang": "4 P at 1.928", "move_off_the_site_ang": 0.0, "bader_charge_e": -1.4, "gap_on_a_mesh_that_misses_the_band_edges_eV": 1.2}}, {"height_ang": -8.84, "role": "the reference", "stands_at_eV": 0.0, "r2SCAN": {"without_the_guest": {"stacking": "cubic", "neighbours_ang": "4 P at 1.962"}, "neighbours_ang": "4 P at 1.928", "move_off_the_site_ang": 0.0, "bader_charge_e": -1.4, "gap_on_a_mesh_that_misses_the_band_edges_eV": 1.2}}], "clean_fault_r2SCAN": {"energy_mJ_per_m2": 18.8, "expansion_along_the_normal_ang": 0.023, "volume_for_each_site_ang3": 11.65}, "perfect_crystal_r2SCAN": {"space_group": "F-43m (216)", "unstrained_cell_to_which_the_indices_refer": {"a_ang": 4.532, "b_ang": 4.532, "c_ang": 4.532, "alpha": 90.0, "beta": 90.0, "gamma": 90.0}, "bulk_modulus_at_fixed_shape_and_sites_GPa": 170, "unstrained_gap_on_its_own_denser_mesh_eV": 1.44}, "structures_r2SCAN": {"about": "The atoms are those nearest the guest, in Å from it, with z along the fault's normal.", "cell_ang": [[9.614, -5.551, 0.0], [0.0, 11.101, 0.0], [0.0, 0.0, 36.678]], "at_a_height_of_-0.99_ang": ["C 0.000 0.000 0.000", "P 1.573 0.908 -0.643", "P 0.000 -1.817 -0.643", "P -1.574 0.909 -0.643", "P -0.001 -0.001 1.953", "B 1.583 0.914 -2.606", "B 0.000 -1.828 -2.606", "B -1.584 0.914 -2.606", "B 1.581 2.765 0.012", "B 3.186 -0.013 0.011", "B -1.605 -2.752 0.011", "B 1.605 -2.752 0.011", "B -3.186 -0.013 0.011", "B -1.581 2.766 0.012", "B 1.602 0.925 2.622", "B -1.604 0.925 2.622", "B -0.001 -1.852 2.622"], "at_the_reference": ["C 0.000 0.000 0.000", "P 0.000 0.001 1.927", "P 1.573 0.908 -0.645", "P 0.000 -1.817 -0.645", "P -1.574 0.909 -0.644", "B -1.602 -0.925 2.592", "B 1.602 -0.925 2.592", "B -1.583 0.914 -2.609", "B 1.583 0.914 -2.609", "B 0.000 -1.828 -2.610", "B 0.000 1.851 2.593", "B 1.583 2.766 0.008", "B 3.187 -0.012 0.008", "B -1.603 -2.754 0.008", "B 1.604 -2.754 0.008", "B -3.187 -0.012 0.008", "B -1.583 2.766 0.009"]}, "run_times": ["r²SCAN relaxation of the perfect crystal, in VASP (2 atoms): 55 s on 16 vCPUs (Intel Xeon).", "r²SCAN relaxation of a fault, with single points of it and of the perfect crystal, in VASP, 2 runs (28 to 52 atoms): 239 to 686 s each on 32 vCPUs (AMD EPYC, Intel Xeon).", "a search of a guest's sites and forms on the learned potential PET-MAD (336 atoms): 266 s on 16 vCPUs (AMD EPYC).", "r²SCAN runs of the wide cell without a guest, in VASP, 2 runs (336 atoms): 1,008 to 25,003 s each on 32 vCPUs (AMD EPYC).", "r²SCAN relaxation and single point of a guest at one site, in VASP, 6 runs (336 atoms): 6,042 to 14,390 s each on 32 vCPUs (AMD EPYC, Intel Xeon).", "HSE06 single points on r²SCAN's structures, in VASP, 4 runs (336 atoms): 3,593 to 4,750 s each on 32 vCPUs (AMD EPYC, Intel Xeon).", "PBEsol search for the perfect crystal's volume, in VASP (2 atoms): 14 s on 16 vCPUs (AMD EPYC).", "PBEsol single points on r²SCAN's structures, in VASP, 4 runs (336 atoms): 1,012 to 1,320 s each on 32 vCPUs (AMD EPYC)."]}